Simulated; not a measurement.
{"material": "P-4m2 AlGaAs₂(100) [zincblende (110)] on P2₁/m Bi₂In₄S₉(001)", "family": "junctions of semiconductors and insulators", "design": {"substrate": "Bi2In4S9", "film": "AlGaAs2", "fit": 1}, "method": "One abrupt interface between two stoichiometric slabs in vacuum, at 0 K, with the film strained to the substrate. Indices are on the axes of each space group's standard setting. Each crystal was relaxed beforehand in r²SCAN+rVV10 in VASP. The learned potential PET-MAD ranked its faces and endings, and with D3 chose the arrangement, and but for magnetic metals and some other magnets set the film's thinning and inner displacements and each slab's far face, which DFT holds as they are. r²SCAN+rVV10 in our DFT code (PAW, 480 eV, dipole correction) relaxed up to 6 Å on each side of the interface, and the same atoms of each slab alone, for up to three pairs of endings. The values are those of the pair with the highest work of separation less the cost of its two cuts, which is the potential's less what the bare slabs gain in DFT. Band edges are those of the unstrained bulk crystals in HSE06, plus any spin–orbit shift, lined up by the atoms' potentials in each slab's middle, and followed to the interface along any field there. The spin–orbit shifts of Bi₂In₄S₉ are HSE06's own, on that build. They're how far the whole zone's edges move, against the mean potential, when the coupling is turned on. The spin–orbit shifts of AlGaAs₂ are from r²SCAN in VASP.", "check_against_measurements": {"summary": "The valence offsets were compared with published measurements on 103 pairs, whatever face was measured, and the conduction offsets on 40, many of them derived from measured gaps. They were 0.91 and 0.93 eV off (root mean square). Half of the valence offsets were within 0.38 eV, but 19 missed by over 1 eV, and the worst by 3.9 eV. Sorted afterwards, those with a face that is said to be made neutral by a partly filled plane, or with a warning of a field, did no better than predicting no change, and those with a gap of over 6 eV were about 1.2 eV off. The work and the dipole are unchecked. About a fifth of the library was added after this comparison: most of its magnets, ordered alloys and semimetals, every crystal of over 24 atoms, and those with Pr, Nd or a noble gas.", "properties": {"valence offset": {"bar": "missed, with a mean error in a change of 0.92 eV, against a bar of 0.35 and 1.76 for predicting no change", "least_change_taken_as_resolved": "0.95 eV"}, "conduction offset": {"bar": "missed, with a mean error in a change of 0.70 eV, against a bar of 0.35 and 1.42 for predicting no change", "least_change_taken_as_resolved": "0.95 eV"}}}, "warnings": ["Under this face, AlGaAs₂'s ordered cell has planes with unlike shares of Ga and Al, where a random alloy's are alike. So its bare levels and the values belong to this ordering and ending, and needn't be the alloy's.", "Only those faces of Bi₂In₄S₉ that have small cells were tried, so it may have one of lower energy.", "AlGaAs₂ is a small ordered cell, which stands for a crystal whose mixed atoms are usually disordered. Its gap and band edges may differ from a random one's by a few tenths of an eV.", "Nothing tests how far the two crystals would react in time, or whether this interface could be grown. Other faces, endings or oxygen contents can give very different values."], "caution": "Some of these results are doubtful; see the notes after them.", "substrate": {"formula": "Bi2In4S9", "space_group": "P2_1/m", "lattice_lengths_A": [11.127, 3.925, 16.244], "face": "(001)", "cells_in_the_ending": 1, "outer_planes_before_relaxing": "S, BiS at 0.4 Å, In at 0.8 Å, S at 1.8 Å", "on_the_relaxed_bare_face": "each element's outermost atom lies at a depth of 0.0 Å for S, 0.9 Å for In and 1.4 Å for Bi", "hse06_gap_eV": 2.17, "r2scan_rvv10_gap_without_spin_orbit_coupling_eV": 2.06, "spin_orbit_coupling_included": true, "bare_ionisation_energy_eV": 6.45, "bare_electron_affinity_eV": 4.27}, "film": {"formula": "AlGaAs2", "space_group": "P-4m2", "lattice_lengths_A": [3.996, 3.996, 5.672], "face": "(100)", "cells_in_the_ending": 1, "outer_planes_before_relaxing": "AlAs, GaAs at 2.0 Å", "on_the_relaxed_bare_face": "each element's outermost atom lies at a depth of 0.0 Å for As, 0.7 Å for Al and 2.2 Å for Ga", "note": "The lattice lengths are the unstrained crystal's, and the bare levels the strained film's.", "hse06_gap_eV": 1.75, "r2scan_rvv10_gap_without_spin_orbit_coupling_eV": 1.46, "spin_orbit_coupling_included": true, "bare_ionisation_energy_eV": 5.34, "bare_electron_affinity_eV": 3.59}, "fit": "2 cells of AlGaAs₂(100) on 1 of Bi₂In₄S₉(001), with [010] along [010], in 43.7 Å² and 108 atoms; the film is strained by −1.8% and −1.9% in the plane and +1.2% along its normal", "values": {"valence_offset_eV": 1.11, "conduction_offset_eV": 0.69, "work_of_separation_J_per_m2": 1.2, "shortest_distance_across_A": 2.27, "interface_dipole_eV": 0.0, "alignment": "staggered (type II), with the lower conduction edge in Bi₂In₄S₉ and the higher valence edge in AlGaAs₂"}, "standard_errors": {}, "definitions": {"valence_offset_eV": "The film's valence edge less the substrate's.", "conduction_offset_eV": "The film's conduction edge less the substrate's.", "work_of_separation_J_per_m2": "The energy to part the interface into two relaxed slabs, with the film still strained.", "shortest_distance_across_A": "The shortest distance between an atom of the substrate and one of the film.", "interface_dipole_eV": "How far joining raises the film's levels against the substrate's, from where a common vacuum level puts them."}, "search": ["the learned potential PET-MAD, with D3's dispersion, relaxed 96 placings of 6 pairs of endings, and has a work of separation of 1.20 J/m² for this one", "Bi₂In₄S₉ ends, before relaxing and in one cell of its face, in S, BiS at 0.4 Å, In at 0.8 Å, S at 1.8 Å", "AlGaAs₂ ends, before relaxing and in one cell of its face, in AlAs, GaAs at 2.0 Å", "AlGaAs₂'s indices are on its ordered cell's axes, and its (100) is the (110) face of its parent zincblende"], "other_endings": ["in the same DFT with Bi₂In₄S₉ ending in Bi, InS₂ at 0.3 Å, S at 0.7 Å, S at 2.6 Å, which ranks 0.23 J/m² behind: valence offset +1.78 eV, conduction offset +1.36 eV, dipole +0.84 eV and work of separation 1.00 J/m², with a bare ionisation energy of 6.28 eV for Bi₂In₄S₉ and Al–S nearest across (its joined cell's furthest atom, of S, moved 1.15 Å; less sure, for the start of a reaction or of mixing)", "in the same DFT with AlGaAs₂ ending in GaAs, AlAs at 2.0 Å, which ranks 0.28 J/m² behind: valence offset +0.99 eV, conduction offset +0.56 eV, dipole +0.00 eV and work of separation 0.92 J/m², with a bare ionisation energy of 5.46 eV for AlGaAs₂ and Ga–S nearest across (its joined cell's furthest atom, of S, moved 0.67 Å)"], "bonding": "shortest distance across 2.27 Å (Al–S, the film's atom first); contacts within 1.17 times their covalent radii and 0.7 Å of both atoms' shortest: Al–S 4.6 per nm² at 2.27–2.34 Å, As–In 2.3 per nm² at 2.70 Å, As–Bi 2.3 per nm² at 2.94 Å", "structure": {"cell_A": [[3.925, 0.0, 0.0], [0.0, 11.127, 0.0], [0.0, 0.0, 69.12]], "symbols": "S S Bi In S In S S S In Bi S S In S S In S S Bi In S S S In S In Bi S S S S Bi In S In S S S In Bi S S In S S In S S Bi In S S S In S In Bi S S Ga As Al As Ga As Al As Ga As Al As Ga As Al As Ga As Al As Ga As Al As Ga As Al As Ga As Al As Ga As Al As Ga As Al As Ga As Al As Ga As Al As", "substrate_atoms": 60, "positions_from_the_learned_potential_A": [[2.93, 2.21, 6.94], [0.99, 8.76, 7.45], [0.99, 0.07, 8.35], [0.97, 3.62, 7.82], [2.94, 5.41, 8.24], [2.95, 7.98, 9.05], [2.95, 10.5, 10.01], [0.98, 3.0, 10.3], [0.98, 7.21, 10.6], [2.94, 4.55, 10.68], [0.98, 10.96, 12.73], [2.94, 5.21, 13.06], [2.94, 1.67, 13.07], [0.98, 6.85, 13.1], [2.94, 8.85, 13.45], [0.98, 10.97, 15.32], [2.94, 1.84, 15.67], [0.98, 7.02, 15.69], [0.98, 3.49, 15.71], [2.94, 8.86, 16.04], [0.98, 4.77, 17.79], [2.94, 0.72, 17.91], [2.94, 6.06, 18.58], [0.98, 9.23, 19.43], [0.98, 0.73, 19.52], [0.98, 3.29, 19.91], [2.94, 4.76, 20.93], [2.94, 8.91, 21.24], [2.94, 0.43, 21.41], [0.98, 6.32, 21.75], [2.94, 3.59, 23.21], [0.98, 9.48, 23.55], [0.98, 1.0, 23.73], [0.98, 5.15, 24.03], [2.94, 6.63, 25.06], [2.94, 9.18, 25.45], [2.94, 0.69, 25.53], [0.98, 3.85, 26.38], [0.98, 9.19, 27.05], [2.94, 5.14, 27.17], [0.98, 1.05, 28.93], [2.94, 6.42, 29.26], [2.94, 2.89, 29.27], [0.98, 8.07, 29.3], [2.94, 10.07, 29.65], [0.98, 1.06, 31.51], [2.94, 3.06, 31.86], [0.98, 8.24, 31.89], [0.98, 4.71, 31.91], [2.94, 10.08, 32.24], [1.1, 6.07, 33.93], [2.81, 1.9, 34.09], [3.06, 7.17, 34.9], [0.58, 10.39, 35.33], [0.81, 1.88, 35.64], [1.17, 4.39, 36.0], [3.27, 5.53, 37.32], [2.6, 9.88, 37.08], [2.31, 1.4, 37.66], [1.45, 7.16, 37.94], [3.68, 0.19, 61.46], [1.72, 6.93, 62.18], [1.73, 8.1, 60.02], [3.69, 9.52, 59.87], [3.69, 10.92, 57.86], [1.73, 6.79, 57.91], [1.72, 8.11, 55.87], [3.68, 9.52, 55.87], [3.68, 10.9, 53.84], [1.72, 6.76, 53.84], [1.72, 8.11, 51.82], [3.68, 9.52, 51.82], [3.68, 10.9, 49.8], [1.72, 6.76, 49.8], [1.72, 8.11, 47.78], [3.68, 9.52, 47.78], [3.68, 10.9, 45.75], [1.72, 6.76, 45.75], [1.73, 8.13, 43.75], [3.69, 9.55, 43.73], [3.65, 10.97, 41.72], [1.75, 6.67, 41.81], [1.76, 8.16, 39.94], [3.74, 9.57, 39.77], [3.68, 5.76, 61.46], [1.72, 1.37, 62.18], [1.73, 2.54, 60.02], [3.69, 3.95, 59.87], [3.69, 5.35, 57.86], [1.73, 1.22, 57.91], [1.72, 2.55, 55.87], [3.68, 3.96, 55.87], [3.68, 5.33, 53.84], [1.72, 1.19, 53.84], [1.72, 2.55, 51.82], [3.68, 3.96, 51.82], [3.68, 5.33, 49.8], [1.72, 1.19, 49.8], [1.72, 2.55, 47.78], [3.68, 3.96, 47.78], [3.68, 5.33, 45.75], [1.72, 1.19, 45.75], [1.72, 2.55, 43.72], [3.69, 3.94, 43.74], [3.71, 5.27, 41.68], [1.69, 1.26, 41.66], [1.77, 2.58, 39.59], [3.7, 4.02, 39.56]], "relaxed_positions_A": [[2.93, 2.21, 6.94], [0.99, 8.76, 7.45], [0.99, 0.07, 8.35], [0.97, 3.62, 7.82], [2.94, 5.41, 8.24], [2.95, 7.98, 9.05], [2.95, 10.5, 10.01], [0.98, 3.0, 10.3], [0.98, 7.21, 10.6], [2.94, 4.55, 10.68], [0.98, 10.96, 12.73], [2.94, 5.21, 13.06], [2.94, 1.67, 13.07], [0.98, 6.85, 13.1], [2.94, 8.85, 13.45], [0.98, 10.97, 15.32], [2.94, 1.84, 15.67], [0.98, 7.02, 15.69], [0.98, 3.49, 15.71], [2.94, 8.86, 16.04], [0.98, 4.77, 17.79], [2.94, 0.72, 17.91], [2.94, 6.06, 18.58], [0.98, 9.23, 19.43], [0.98, 0.73, 19.52], [0.98, 3.29, 19.91], [2.94, 4.76, 20.93], [2.94, 8.91, 21.24], [2.94, 0.43, 21.41], [0.98, 6.32, 21.75], [2.94, 3.59, 23.21], [0.98, 9.48, 23.55], [0.98, 1.0, 23.73], [0.98, 5.15, 24.03], [2.94, 6.63, 25.06], [2.94, 9.18, 25.45], [2.94, 0.69, 25.53], [0.98, 3.85, 26.38], [0.98, 9.19, 27.05], [2.94, 5.14, 27.17], [0.98, 1.05, 28.93], [2.94, 6.42, 29.26], [2.94, 2.89, 29.27], [0.98, 8.07, 29.3], [2.94, 10.07, 29.65], [0.98, 1.06, 31.51], [2.94, 3.06, 31.86], [0.98, 8.24, 31.89], [0.98, 4.71, 31.91], [2.94, 10.08, 32.24], [1.1, 6.03, 33.97], [2.81, 1.91, 34.09], [3.06, 7.19, 34.87], [0.57, 10.39, 35.3], [0.81, 1.86, 35.65], [1.16, 4.37, 36.02], [3.27, 5.49, 37.38], [2.6, 9.86, 37.06], [2.35, 1.38, 37.65], [1.45, 7.14, 37.93], [3.69, 0.19, 61.49], [1.73, 6.93, 62.21], [1.74, 8.1, 60.04], [3.7, 9.52, 59.9], [3.7, 10.91, 57.88], [1.73, 6.78, 57.94], [1.73, 8.11, 55.89], [3.69, 9.52, 55.89], [3.69, 10.89, 53.87], [1.73, 6.76, 53.87], [1.73, 8.11, 51.85], [3.69, 9.52, 51.85], [3.69, 10.89, 49.82], [1.73, 6.76, 49.83], [1.73, 8.11, 47.8], [3.69, 9.52, 47.8], [3.69, 10.89, 45.78], [1.73, 6.76, 45.78], [1.73, 8.13, 43.77], [3.69, 9.55, 43.74], [3.66, 10.96, 41.73], [1.76, 6.67, 41.82], [1.76, 8.15, 39.94], [3.74, 9.58, 39.75], [3.69, 5.76, 61.49], [1.73, 1.36, 62.21], [1.74, 2.53, 60.04], [3.7, 3.95, 59.9], [3.7, 5.35, 57.88], [1.73, 1.22, 57.94], [1.73, 2.55, 55.89], [3.69, 3.95, 55.89], [3.69, 5.33, 53.87], [1.73, 1.19, 53.87], [1.73, 2.55, 51.85], [3.69, 3.95, 51.85], [3.69, 5.33, 49.82], [1.73, 1.19, 49.83], [1.73, 2.55, 47.8], [3.69, 3.95, 47.8], [3.69, 5.33, 45.78], [1.73, 1.19, 45.78], [1.73, 2.55, 43.75], [3.7, 3.95, 43.76], [3.72, 5.27, 41.71], [1.7, 1.25, 41.67], [1.79, 2.55, 39.6], [3.72, 4.0, 39.59]], "largest_force_eV_per_A": 0.059}, "notes_on_the_results": {"warnings": ["The comparison with measurements had no search of the whole zone, and took every spin–orbit shift from r²SCAN, so it doesn't test how the edges of Bi₂In₄S₉ are found here."]}, "run_times": ["structure search with the learned potential PET-MAD and D3 (108 atoms): 222 s on 16 vCPUs (Intel Xeon).", "r²SCAN+rVV10 potentials and edges of a bulk crystal in our DFT code, 2 runs (4 to 30 atoms): 7 to 28 s each on 16 vCPUs (AMD EPYC, Intel Xeon).", "HSE06 band edges of a bulk crystal in our DFT code (30 atoms): 12 s on 60 vCPUs (AMD EPYC).", "HSE06 band edges of a bulk crystal in our DFT code (4 atoms): 9 s on 16 vCPUs (AMD EPYC).", "r²SCAN+rVV10 relaxation of a slab in our DFT code, 7 runs (48 to 108 atoms): 45 to 362 s each on 16 vCPUs (AMD EPYC, Intel Xeon).", "r²SCAN+rVV10 single point of a slab in our DFT code, 7 runs (48 to 108 atoms): 31 to 286 s each on 16 vCPUs (Intel Xeon).", "HSE06 band edges of Bi₂In₄S₉, at listed points and over the zone, in our DFT code (30 atoms): 33 s on 16 vCPUs (AMD EPYC).", "HSE06 band edges of Bi₂In₄S₉ over the zone, without and with spin–orbit coupling, each started from r²SCAN, in our DFT code (30 atoms): 1,197 s on 16 vCPUs (Intel Xeon).", "HSE06 band edges of AlGaAs₂, at listed points and over the zone, in our DFT code (4 atoms): 11 s on 16 vCPUs (AMD EPYC)."]}